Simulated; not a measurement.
{"material": "I4/mcm TlInSe₂(100) on P6₃/mmc MnTe(10-10)", "family": "junctions of semiconductors and insulators", "design": {"substrate": "MnTe", "film": "TlInSe2", "fit": 1}, "method": "One abrupt interface between two stoichiometric slabs in vacuum, at 0 K, with the film strained to the substrate. Indices are on the axes of each space group's standard setting. Each crystal was relaxed beforehand in r²SCAN+rVV10 in VASP. The learned potential PET-MAD ranked its faces and endings, and with D3 chose the arrangement, and but for magnetic metals and some other magnets set the film's thinning and inner displacements and each slab's far face, which DFT holds as they are. r²SCAN+rVV10 in our DFT code (PAW, 480 eV, dipole correction) relaxed up to 6 Å on each side of the interface, and the same atoms of each slab alone, for up to three pairs of endings. The values are those of the pair with the highest work of separation less the cost of its two cuts, which is the potential's less what the bare slabs gain in DFT. Band edges are those of the unstrained bulk crystals in HSE06, plus any spin–orbit shift, lined up by the atoms' potentials in each slab's middle, and followed to the interface along any field there. The spin–orbit shifts of TlInSe₂ are HSE06's own, on that build. They're how far the whole zone's edges move, against the mean potential, when the coupling is turned on. The spin–orbit shifts of MnTe are from r²SCAN in VASP.", "check_against_measurements": {"summary": "The valence offsets were compared with published measurements on 103 pairs, whatever face was measured, and the conduction offsets on 40, many of them derived from measured gaps. They were 0.91 and 0.93 eV off (root mean square). Half of the valence offsets were within 0.38 eV, but 19 missed by over 1 eV, and the worst by 3.9 eV. Sorted afterwards, those with a face that is said to be made neutral by a partly filled plane, or with a warning of a field, did no better than predicting no change, and those with a gap of over 6 eV were about 1.2 eV off. The work and the dipole are unchecked. About a fifth of the library was added after this comparison: most of its magnets, ordered alloys and semimetals, every crystal of over 24 atoms, and those with Pr, Nd or a noble gas.", "properties": {"valence offset": {"bar": "missed, with a mean error in a change of 0.92 eV, against a bar of 0.35 and 1.76 for predicting no change", "least_change_taken_as_resolved": "0.95 eV"}, "conduction offset": {"bar": "missed, with a mean error in a change of 0.70 eV, against a bar of 0.35 and 1.42 for predicting no change", "least_change_taken_as_resolved": "0.95 eV"}}}, "warnings": ["HSE06 can miss a magnet's gap by over 1 eV. It makes those of iron(III)'s and chromium(III)'s oxides too wide, and those of manganese(II)'s compounds too narrow.", "Nothing tests how far the two crystals would react in time, or whether this interface could be grown. Other faces, endings or oxygen contents can give very different values."], "caution": "Some of these results are doubtful; see the notes after them.", "substrate": {"formula": "MnTe", "space_group": "P6_3/mmc", "lattice_lengths_A": [4.113, 4.113, 6.571], "face": "(10-10)", "cells_in_the_ending": 1, "outer_planes_before_relaxing": "Te, Mn₂ at 1.2 Å, Te at 2.4 Å", "on_the_relaxed_bare_face": "each element's outermost atom lies at a depth of 0.0 Å for Te and 1.3 Å for Mn", "space_group_note": "The group is that without the spins. The cell was relaxed in a magnetic order of lower symmetry.", "hse06_gap_eV": 1.07, "r2scan_rvv10_gap_without_spin_orbit_coupling_eV": 0.75, "spin_orbit_coupling_included": true, "bare_ionisation_energy_eV": 5.25, "bare_electron_affinity_eV": 4.19}, "film": {"formula": "TlInSe2", "space_group": "I4/mcm", "lattice_lengths_A": [8.07, 8.07, 6.866], "face": "(100)", "cells_in_the_ending": 1, "outer_planes_before_relaxing": "Se₂, Tl₂In₂ at 1.4 Å, Se₂ at 2.8 Å", "on_the_relaxed_bare_face": "each element's outermost atom lies at a depth of 0.0 Å for Se, 1.4 Å for In and 1.5 Å for Tl", "note": "The lattice lengths are the unstrained crystal's, and the bare levels the strained film's.", "hse06_gap_eV": 0.9, "r2scan_rvv10_gap_without_spin_orbit_coupling_eV": 0.93, "spin_orbit_coupling_included": true, "bare_ionisation_energy_eV": 5.7, "bare_electron_affinity_eV": 4.8}, "fit": "1 cell of TlInSe₂(100) on 2 of MnTe(10-10), with [001] along [0001], in 54.1 Å² and 104 atoms; the film is strained by +1.9% and −4.3% in the plane and +1.4% along its normal", "values": {"valence_offset_eV": -0.64, "conduction_offset_eV": -0.81, "work_of_separation_J_per_m2": 0.21, "shortest_distance_across_A": 2.59, "interface_dipole_eV": -0.2, "alignment": "staggered (type II), with the lower conduction edge in TlInSe₂ and the higher valence edge in MnTe"}, "standard_errors": {}, "definitions": {"valence_offset_eV": "The film's valence edge less the substrate's.", "conduction_offset_eV": "The film's conduction edge less the substrate's.", "work_of_separation_J_per_m2": "The energy to part the interface into two relaxed slabs, with the film still strained.", "shortest_distance_across_A": "The shortest distance between an atom of the substrate and one of the film.", "interface_dipole_eV": "How far joining raises the film's levels against the substrate's, from where a common vacuum level puts them."}, "search": ["the learned potential PET-MAD, with D3's dispersion, relaxed 32 placings, and has a work of separation of 0.22 J/m² for this one", "MnTe ends, before relaxing and in one cell of its face, in Te, Mn₂ at 1.2 Å, Te at 2.4 Å", "TlInSe₂ ends, before relaxing and in one cell of its face, in Se₂, Tl₂In₂ at 1.4 Å, Se₂ at 2.8 Å", "the potential has no spin, and was given Mg in place of Mn"], "other_endings": [], "bonding": "shortest distance across 2.59 Å (Se–Mn, the film's atom first); contacts within 1.17 times their covalent radii and 0.7 Å of both atoms' shortest: Se–Mn 1.9 per nm² at 2.59 Å, Tl–Te 1.9 per nm² at 3.29 Å", "magnetism": ["bulk MnTe is antiferromagnetic, with 4.3 µB on Mn, which came lowest from 6 collinear starts in VASP's r²SCAN before it was relaxed, by 33 meV for each magnetic atom; longer and non-collinear orders weren't tried, and the real crystal's may differ", "in our DFT code's spheres, which differ from VASP's, its magnetic atoms nearest the interface have 4.3 µB on Mn, against 4.4 µB on Mn at the bare face; inside the slab they have 4.4 µB on Mn", "MnTe's cells are counted as magnetic ones, and its slab's moments needn't cancel", "MnTe's spin–orbit shifts are for one arbitrary direction of its spins", "with spins started as in the bulk, the joined cell has 0.0 µB, and its parts 0.0"], "moments_of_the_structures_atoms_bohr_magnetons": [0.0, 4.4, -4.4, -0.0, 0.0, 4.38, -4.39, -0.0, -0.0, 4.35, -4.35, -0.0, -0.0, 4.35, -4.35, -0.0, -0.0, 4.35, -4.35, -0.01, -0.01, 4.35, -4.33, -0.01, -0.01, 4.29, -4.45, 0.02, 0.0, 4.4, -4.4, -0.0, 0.0, 4.38, -4.39, -0.0, -0.0, 4.35, -4.35, -0.0, -0.0, 4.35, -4.35, -0.0, -0.0, 4.35, -4.36, -0.0, 0.0, 4.36, -4.36, -0.01, -0.0, 4.38, -4.18, -0.0, 0.0, 0.0, -0.0, 0.0, -0.0, -0.0, -0.0, -0.0, 0.0, 0.0, 0.0, -0.0, -0.0, -0.0, 0.0, 0.0, 0.0, 0.0, 0.0, 0.0, 0.0, 0.0, 0.0, 0.0, -0.0, 0.0, 0.0, 0.0, 0.0, -0.0, 0.0, 0.0, 0.0, 0.0, 0.0, 0.0, 0.0, 0.0, 0.0, -0.0, 0.0, 0.0, -0.0, 0.0, 0.0, 0.0, 0.01, -0.0], "structure": {"cell_A": [[0.0, 6.571, 0.0], [-8.225, 0.0, 0.0], [0.0, 0.0, 64.0]], "symbols": "Te Mn Mn Te Te Mn Mn Te Te Mn Mn Te Te Mn Mn Te Te Mn Mn Te Te Mn Mn Te Te Mn Mn Te Te Mn Mn Te Te Mn Mn Te Te Mn Mn Te Te Mn Mn Te Te Mn Mn Te Te Mn Mn Te Te Mn Mn Te Se Se Tl Tl In In Se Se Se Se Tl Tl In In Se Se Se Se Tl Tl In In Se Se Se Se Tl Tl In In Se Se Se Se Tl Tl In In Se Se Se Se Tl Tl In In Se Se", "substrate_atoms": 56, "positions_from_the_learned_potential_A": [[-2.05, 1.65, 7.05], [-4.11, 0.16, 8.44], [-4.11, 3.13, 8.45], [-2.05, 4.93, 9.51], [-4.11, 1.64, 10.91], [-2.06, 6.56, 12.07], [-2.06, 3.3, 12.07], [-0.0, 4.93, 13.32], [-2.06, 1.64, 14.5], [-4.11, 0.0, 15.69], [-4.11, 3.29, 15.69], [-2.06, 4.93, 16.88], [-4.11, 1.64, 18.06], [-2.06, 0.0, 19.25], [-2.06, 3.29, 19.25], [-0.0, 4.93, 20.44], [-2.06, 1.64, 21.63], [-4.11, 0.0, 22.81], [-4.11, 3.29, 22.81], [-2.06, 4.93, 24.0], [-4.11, 1.64, 25.19], [-2.14, 0.01, 26.47], [-2.12, 3.32, 26.32], [-8.22, 5.0, 27.5], [-2.2, 1.31, 29.16], [-3.13, 0.02, 31.57], [-4.05, 3.58, 30.23], [-1.38, 4.34, 31.5], [-6.16, 1.65, 7.05], [-8.22, 0.16, 8.44], [-8.22, 3.13, 8.45], [-6.17, 4.93, 9.51], [-0.0, 1.64, 10.91], [-6.17, 6.56, 12.07], [-6.17, 3.3, 12.07], [-4.11, 4.93, 13.32], [-6.17, 1.64, 14.5], [-8.23, 0.0, 15.69], [-8.23, 3.29, 15.69], [-6.17, 4.93, 16.88], [-8.23, 1.64, 18.06], [-6.17, 0.0, 19.25], [-6.17, 3.29, 19.25], [-4.11, 4.93, 20.44], [-6.17, 1.64, 21.63], [-8.23, 0.0, 22.81], [-8.23, 3.29, 22.81], [-6.17, 4.93, 24.0], [-8.23, 1.64, 25.19], [-6.07, 0.03, 26.48], [-6.13, 3.29, 26.45], [-4.07, 4.86, 27.68], [-6.06, 1.76, 28.95], [-7.96, 6.32, 30.01], [-0.14, 3.08, 29.48], [-5.7, 5.57, 31.55], [-0.9, 3.05, 56.95], [-6.15, 6.34, 56.95], [-3.5, 1.44, 55.45], [-3.56, 4.72, 55.44], [-7.64, 1.41, 55.63], [-7.65, 4.7, 55.64], [-6.2, 3.06, 54.16], [-0.85, 6.34, 54.16], [-4.95, 6.34, 52.92], [-2.09, 3.07, 52.92], [-7.63, 4.71, 51.49], [-7.63, 1.42, 51.49], [-3.52, 4.7, 51.47], [-3.52, 1.42, 51.51], [-2.1, 6.36, 50.06], [-4.94, 3.04, 50.06], [-0.83, 3.04, 48.84], [-6.21, 6.36, 48.84], [-3.52, 1.42, 47.4], [-3.52, 4.71, 47.4], [-7.63, 1.42, 47.38], [-7.63, 4.7, 47.42], [-6.21, 3.08, 45.97], [-0.83, 6.33, 45.97], [-4.94, 6.33, 44.75], [-2.1, 3.08, 44.75], [-7.63, 4.71, 43.31], [-7.63, 1.42, 43.31], [-3.52, 4.7, 43.29], [-3.52, 1.42, 43.33], [-2.1, 6.36, 41.88], [-4.94, 3.04, 41.88], [-0.83, 3.04, 40.66], [-6.21, 6.36, 40.66], [-3.52, 1.42, 39.22], [-3.52, 4.71, 39.22], [-7.63, 1.42, 39.21], [-7.63, 4.7, 39.24], [-6.2, 3.06, 37.79], [-0.82, 6.35, 37.78], [-5.06, 6.15, 36.48], [-2.08, 3.17, 36.61], [-7.33, 4.68, 34.18], [-7.67, 1.48, 35.44], [-3.47, 4.68, 34.97], [-3.64, 1.46, 35.45], [-2.05, 0.05, 33.93], [-4.76, 2.88, 33.59]], "relaxed_positions_A": [[-2.05, 1.65, 7.05], [-4.11, 0.16, 8.44], [-4.11, 3.13, 8.45], [-2.05, 4.93, 9.51], [-4.11, 1.64, 10.91], [-2.06, 6.56, 12.07], [-2.06, 3.3, 12.07], [0.0, 4.93, 13.32], [-2.06, 1.64, 14.5], [-4.11, 0.0, 15.69], [-4.11, 3.29, 15.69], [-2.06, 4.93, 16.88], [-4.11, 1.64, 18.06], [-2.06, 0.0, 19.25], [-2.06, 3.29, 19.25], [0.0, 4.93, 20.44], [-2.06, 1.64, 21.63], [-4.11, 0.0, 22.81], [-4.11, 3.29, 22.81], [-2.06, 4.93, 24.0], [-4.11, 1.64, 25.19], [-2.14, 0.02, 26.48], [-2.1, 3.32, 26.27], [-8.23, 4.99, 27.47], [-2.18, 1.3, 29.15], [-3.1, -0.09, 31.44], [-4.01, 3.61, 30.14], [-1.35, 4.34, 31.38], [-6.16, 1.65, 7.05], [-8.22, 0.16, 8.44], [-8.22, 3.13, 8.45], [-6.17, 4.93, 9.51], [-0.0, 1.64, 10.91], [-6.17, 6.56, 12.07], [-6.17, 3.3, 12.07], [-4.11, 4.93, 13.32], [-6.17, 1.64, 14.5], [-8.23, 0.0, 15.69], [-8.23, 3.29, 15.69], [-6.17, 4.93, 16.88], [-8.23, 1.64, 18.06], [-6.17, 0.0, 19.25], [-6.17, 3.29, 19.25], [-4.11, 4.93, 20.44], [-6.17, 1.64, 21.63], [-8.23, 0.0, 22.81], [-8.23, 3.29, 22.81], [-6.17, 4.93, 24.0], [-8.23, 1.64, 25.19], [-6.07, 0.04, 26.49], [-6.14, 3.28, 26.42], [-4.06, 4.84, 27.61], [-6.09, 1.78, 28.9], [-7.94, 6.31, 29.9], [-0.15, 3.06, 29.4], [-5.66, 5.54, 31.4], [-0.91, 3.05, 56.9], [-6.16, 6.35, 56.9], [-3.52, 1.44, 55.4], [-3.57, 4.72, 55.39], [-7.65, 1.42, 55.58], [-7.66, 4.7, 55.59], [-6.22, 3.06, 54.11], [-0.86, 6.35, 54.11], [-4.96, 6.34, 52.87], [-2.1, 3.07, 52.87], [-7.65, 4.71, 51.44], [-7.64, 1.42, 51.44], [-3.53, 4.7, 51.43], [-3.53, 1.42, 51.46], [-2.11, 6.36, 50.01], [-4.96, 3.04, 50.01], [-0.84, 3.05, 48.79], [-6.22, 6.36, 48.79], [-3.53, 1.42, 47.35], [-3.53, 4.71, 47.35], [-7.65, 1.42, 47.34], [-7.64, 4.7, 47.37], [-6.22, 3.08, 45.92], [-0.84, 6.33, 45.92], [-4.95, 6.33, 44.7], [-2.11, 3.08, 44.7], [-7.65, 4.71, 43.26], [-7.64, 1.42, 43.27], [-3.53, 4.7, 43.25], [-3.53, 1.42, 43.28], [-2.11, 6.36, 41.83], [-4.96, 3.04, 41.83], [-0.84, 3.05, 40.61], [-6.22, 6.36, 40.61], [-3.53, 1.42, 39.17], [-3.53, 4.71, 39.18], [-7.65, 1.42, 39.16], [-7.64, 4.7, 39.19], [-6.21, 3.06, 37.75], [-0.84, 6.35, 37.74], [-5.05, 6.18, 36.49], [-2.09, 3.16, 36.57], [-7.32, 4.74, 34.13], [-7.69, 1.49, 35.39], [-3.47, 4.71, 34.96], [-3.66, 1.47, 35.38], [-2.1, 0.05, 33.82], [-4.8, 2.94, 33.59]], "largest_force_eV_per_A": 0.068}, "notes_on_the_results": {"warnings": ["The joined cell has rearranged, moving an atom of Mn in MnTe by 1.8 Å, and another search could end elsewhere.", "The comparison with measurements had no search of the whole zone, and took every spin–orbit shift from r²SCAN, so it doesn't test how the edges of TlInSe₂ are found here."]}, "run_times": ["structure search with the learned potential PET-MAD and D3 (104 atoms): 160 s on 16 vCPUs (AMD EPYC).", "r²SCAN+rVV10 potentials and edges of a bulk crystal in our DFT code, 2 runs (4 to 8 atoms): 6 s each on 16 vCPUs (AMD EPYC).", "HSE06 band edges of a bulk crystal in our DFT code, 2 runs (4 to 8 atoms): 14 to 34 s each on 16 vCPUs (AMD EPYC, Intel Xeon).", "r²SCAN+rVV10 relaxation of a slab in our DFT code, 3 runs (48 to 104 atoms): 85 to 1,012 s each on 16 vCPUs (Intel Xeon).", "r²SCAN+rVV10 single point of a slab in our DFT code (104 atoms): 387 s on 60 vCPUs (Intel Xeon).", "r²SCAN+rVV10 single point of a slab in our DFT code, 2 runs (48 to 56 atoms): 72 to 156 s each on 16 vCPUs (Intel Xeon).", "HSE06 band edges of MnTe, at listed points and over the zone, in our DFT code (4 atoms): 14 s on 16 vCPUs (AMD EPYC).", "HSE06 band edges of TlInSe₂, at listed points and over the zone, in our DFT code (8 atoms): 14 s on 16 vCPUs (AMD EPYC).", "HSE06 band edges of TlInSe₂ over the zone, without and with spin–orbit coupling, each started from r²SCAN, in our DFT code (8 atoms): 82 s on 16 vCPUs (Intel Xeon)."]}